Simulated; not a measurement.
{"formula": "RaSrI4", "space_group": "R-3m", "property": "orbital make-up of the electronic states", "method": {"name": "r²SCAN+rVV10, with Löwdin's projections of the states", "program": "our DFT code", "known_error": "In our tests on 61 crystals, our DFT code and VASP agreed within 0.05 eV on a centre and 1 point on a share nine times in ten, but another choice of orbitals often changes a share by 10 to 60% of itself, and typically moves a centre by 0.1 eV, or by 0.3 for an early metal's d and 0.7 for a metal's p."}, "notes": ["Our DFT code projects the states on free atoms' orbitals, made orthogonal by Löwdin's method, and our own script averages over energy, so counts and shares are approximate.", "A shell's centre is the mean energy of the middle 80% of its filled states, over all its element's atoms, and its marks are the means around their 10% and 90% points. Its count includes its share of the bonds, so a formally empty shell has one too.", "Energies are from the valence-band top, and states are counted down to −17 eV. A shell may have gaps between its marks, so its centre is a mean and needn't be a level. Weight in a distant band can pull a mark far out, and the centre too.", "The shares of the highest filled and the lowest empty state are means over any states that are degenerate with them. Those within 0.3 eV can differ, since a flatter band nearby can outweigh that state.", "The rest of the states lies in shells that aren't named, such as most elements' outer s, or in no orbital, as between the atoms. Most metals' empty p shells aren't projected on, so their neighbours' counts and shares take in part of that weight.", "The empty d shells of Ra and Sr are projected on for the shares, and not for the counts.", "The d shells of Ra and Sr are wide enough to take in part of the neighbours' states, so their weight in the filled states can be too high.", "These states are calculated without spin–orbit coupling, which would split I 5p.", "The remaining notes are on the crystal's structure and ground state.", "Nearly all the compounds of Ra from which the hull is built are copies of like elements' compounds, so a missing competing phase is likelier than usual.", "The gap of a halide in r²SCAN+rVV10 is typically 25 to 35% too narrow, by our tests."], "structure": {"cell": {"a": 5.817, "c": 28.191}, "sites": [["Ra", "3a", 0, 0, 0], ["Sr", "3b", 0, 0, 0.5], ["I", "6c", 0, 0, 0.1297], ["I", "6c", 0, 0, 0.3795]], "relaxed_in": "r²SCAN+rVV10", "starting_structure": "a guess, made by putting other elements into another crystal's structure, with its cell estimated from like compounds, by learned potentials and a fit to DFT's volumes"}, "values": {"filled_shells": {"I 5p": {"electrons_per_atom": 5.7, "centre_eV": -1.44, "lower_mark_eV": -2.4, "upper_mark_eV": -0.4}}, "shares_within_0.3_eV_of_the_valence_band_top_percent": {"I 5p": 96, "Ra 6d": 2, "Sr 4d": 1, "the rest": 1}, "shares_within_0.3_eV_of_the_conduction_band_bottom_percent": {"Ra 6d": 41, "Sr 4d": 24, "I 5p": 3, "the rest": 32}, "shares_of_the_highest_filled_state_percent": {"I 5p": 99, "the rest": 1}, "shares_of_the_lowest_empty_state_percent": {"Ra 6d": 39, "Sr 4d": 25, "I 5p": 2, "the rest": 34}}, "ground_state": {"method": "r²SCAN+rVV10", "program": "our DFT code", "energy_above_hull_meV_per_atom": 53, "magnetic_order": "none"}, "run_times": {"this_property": ["Our DFT code, r²SCAN+rVV10 single point with density of states, 2 runs (6 atoms, 5×5×5 k-mesh, 11×11×11 k-mesh for the density of states): 31 to 36 s each on 16 vCPUs (Intel Xeon).", "Of these, the runs added for the analysis of the shells (methods run: r²SCAN+rVV10) used 8.3 vCPU-minutes.", "Of these, the runs added for the analysis of the band edges (methods run: r²SCAN+rVV10) used 9.6 vCPU-minutes.", "A calculation may also rest on runs that weren't added for it."]}}